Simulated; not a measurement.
{"formula": "TlLaCr2O8", "space_group": "P4/nnc", "property": "effective masses", "method": {"name": "r²SCAN without spin–orbit coupling or phonons, as the bare bands' conductivity masses, averaged over each edge's carriers at 300 K", "program": "The DFT code and BoltzTraP2 26.3.1"}, "notes": ["A carrier's mass is the harmonic mean over directions.", "The distance to the next band is the least at one k-point, among the states within 0.1 eV of the edge.", "The remaining notes are on the crystal's structure and ground state.", "In a chromate or an alkali metal's vanadate, the gap in r²SCAN can be too wide, as four were by 15 to 23% in our tests."], "caution": "Some of these results are doubtful; see the notes after them.", "values": {"electron_mass_mₑ": 3.3, "electron_masses_by_direction_mₑ": {"in the ab plane": 3.4, "along c": 3.2}, "electron_density_of_states_mass_mₑ": 3.7, "effective_density_of_conduction_states_at_300_K_per_cm3": 1.8e+20, "conduction_bottom_at": "Γ", "distance_to_the_next_conduction_band_eV": 0.0, "hole_mass_mₑ": 3.7, "hole_masses_by_direction_mₑ": {"in the ab plane": 4.4, "along c": 2.7}, "hole_density_of_states_mass_mₑ": 8.6, "effective_density_of_valence_states_at_300_K_per_cm3": 6.3e+20, "valence_top_at": "A", "distance_to_the_next_valence_band_eV": 0.0}, "structure": {"origin_choice": 2, "cell": {"a": 6.32, "c": 9.207}, "sites": [["Tl", "2a", 0.25, 0.25, 0.25], ["La", "2b", 0.25, 0.25, 0.75], ["Cr", "4d", 0.25, 0.75, 0], ["O", "16k", 0.0666, 0.6466, 0.1043]], "relaxed_in": "r²SCAN", "starting_structure": "a guess, made by putting other elements into another crystal's structure, and relaxing or resizing it with learned potentials"}, "ground_state": {"method": "r²SCAN", "program": "dft", "energy_above_hull_meV_per_atom": 0, "magnetic_order": "none"}, "notes_on_the_results": {"notes": ["The valence band comes within 0.02 eV of its top at Γ too.", "Two bands meet at the valence top, to within 5 meV."], "on_the_method": {"known_error": "We have no test on bands as narrow as its electrons' and holes', whose masses depend strongly on the functional, and whose real carriers often hop as small polarons."}}, "run_times": {"this_property": ["r²SCAN single point with band energies, 5 runs (24 atoms, 36 k-points): from 8 s (bands at 133 k-points) to 42 s (bands at 320 k-points) on 16 vCPUs, summing to 1.8 min.", "BoltzTraP2, band interpolation and Boltzmann transport (24 atoms, 15 bands, 300 irreducible k-points): 6 s on 4 vCPUs (Intel Xeon).", "Together these used 29 vCPU-minutes."]}}